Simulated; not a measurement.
{"formula": "MgIn2P2", "space_group": "P6_3/mmc", "property": "phonon spectrum", "method": {"name": "harmonic phonons by finite displacements in r²SCAN", "program": "The DFT code for the forces and phonopy 4.13 for the interpolation, with our own scripts for the force constants and sums", "known_error": "In our tests on crystals that r²SCAN makes metals without moments, the entropy at 298 K was typically 2% from the measured one and at worst 13% too low (13 crystals), the highest optical frequency at Γ, without any longitudinal shift, typically 4% and at worst 14% (14), and the zone's boundary wasn't tested."}, "notes": ["The force constants are from frozen waves at 4 distinct wavevectors, on a superlattice that is at least 7 Å across. The softest waves were calculated again with more k-points.", "The electrons are smeared by 0.15 eV, which weakens any anomaly that comes from the Fermi surface.", "On a superlattice under 10 Å across the displacements may be off by 5% or more, since it has few of the long waves on which they rest.", "The sums over the modes are given whether or not the crystal survives to each temperature, and leave out anharmonicity, thermal expansion and the electrons' part.", "The k-points can move a metal's low modes far: in our tests a denser mesh raised one by half in one metal, and made a large imaginary one real in another.", "An instability that the Fermi surface causes between the calculated wavevectors could be missed, as could a weak one to a uniform strain.", "The Debye temperature is that of a Debye spectrum with the same mean frequency, and can lie far from the usual one, which rests on the sound waves.", "The dispersion's lines are in the reciprocal axes of the conventional cell, and run from Γ up to the wave that doubles the primitive cell. A point with * is interpolated, which is least sure for the lowest branches, and can make a real mode imaginary. On a superlattice under 10 Å across, a low mode with * can be off by half or more, as one was in our test of HfVGe."], "caution": "Some of these results are doubtful; see the notes after them.", "values": {"has_imaginary_modes": false, "highest_frequency_cm-1": 320, "optical_frequencies_at_gamma_cm-1": [38, 38, 49, 49, 65, 65, 85, 123, 139, 139, 142, 142, 160, 206, 229, 229, 229, 229, 230, 230, 230, 230, 245, 255, 283, 289, 300], "frequencies_at_zone_boundary_cm-1": {"A": [23, 23, 23, 23, 51, 51, 60, 60, 60, 60, 141, 141, 141, 141, 146, 146, 229, 229, 229, 229, 230, 230, 230, 230, 247, 247, 278, 278, 288, 288], "M": [52, 56, 56, 68, 70, 75, 75, 92, 92, 122, 139, 140, 147, 161, 162, 163, 207, 220, 223, 224, 235, 235, 241, 250, 254, 254, 287, 307, 312, 320], "L": [56, 56, 60, 60, 72, 72, 81, 81, 110, 110, 139, 139, 154, 154, 163, 163, 212, 212, 225, 225, 235, 235, 246, 246, 254, 254, 296, 296, 317, 317]}, "dispersion_cm-1": {"(ζ, 0, 0)": {"ζ = 0": [0, 0, 0, 38, 38, 49, 49, 65, 65, 85, 123, 139, 139, 142, 142, 160, 206, 229, 229, 229, 229, 230, 230, 230, 230, 245, 255, 283, 289, 300], "ζ = 1/4*": [45, 47, 57, 61, 64, 68, 73, 88, 96, 101, 134, 134, 134, 143, 170, 171, 203, 216, 217, 229, 231, 244, 245, 257, 258, 266, 269, 275, 278, 285], "ζ = 1/2": [52, 56, 56, 68, 70, 75, 75, 92, 92, 122, 139, 140, 147, 161, 162, 163, 207, 220, 223, 224, 235, 235, 241, 250, 254, 254, 287, 307, 312, 320]}, "(ζ, ζ, 0)": {"ζ = 0": [0, 0, 0, 38, 38, 49, 49, 65, 65, 85, 123, 139, 139, 142, 142, 160, 206, 229, 229, 229, 229, 230, 230, 230, 230, 245, 255, 283, 289, 300], "ζ = 1/3*": [58, 58, 67, 67, 93, 94, 94, 99, 107, 111, 147, 149, 149, 157, 173, 173, 178, 178, 230, 230, 231, 231, 264, 280, 280, 280, 287, 291, 294, 294], "ζ = 1/2": [52, 56, 56, 68, 70, 75, 75, 92, 92, 122, 139, 140, 147, 161, 162, 163, 207, 220, 223, 224, 235, 235, 241, 250, 254, 254, 287, 307, 312, 320]}, "(0, 0, ζ)": {"ζ = 0": [0, 0, 0, 38, 38, 49, 49, 65, 65, 85, 123, 139, 139, 142, 142, 160, 206, 229, 229, 229, 229, 230, 230, 230, 230, 245, 255, 283, 289, 300], "ζ = 1/4*": [12, 12, 27, 32, 32, 54, 54, 64, 64, 73, 132, 140, 140, 142, 142, 156, 229, 229, 229, 229, 229, 230, 230, 230, 230, 250, 252, 284, 289, 298], "ζ = 1/2": [23, 23, 23, 23, 51, 51, 60, 60, 60, 60, 141, 141, 141, 141, 146, 146, 229, 229, 229, 229, 230, 230, 230, 230, 247, 247, 278, 278, 288, 288]}}, "density_of_states": {"bin_width_cm-1": 20, "percent_of_modes": [0, 1, 8, 12, 8, 4, 6, 9, 5, 3, 4, 11, 12, 7, 7, 3]}, "mean_frequency_cm-1": 172, "mean_frequency_by_element_cm-1": {"Mg": 168, "In": 113, "P": 233}, "debye_temperature_of_the_mean_frequency_K": 331, "widest_gap_cm-1": 0, "zero_point_energy_meV_per_atom": 32.0, "vibrational_free_energy_meV_per_atom": {"50 K": 31, "100 K": 27, "200 K": 7, "298 K": -23, "600 K": -159, "1000 K": -398}, "vibrational_entropy_J_per_K_mol_atoms": {"50 K": 4.3, "100 K": 12.1, "200 K": 25.1, "298 K": 34.1, "600 K": 50.9, "1000 K": 63.5}, "isochoric_heat_capacity_J_per_K_mol_atoms": {"50 K": 7.5, "100 K": 15.3, "200 K": 21.5, "298 K": 23.3, "600 K": 24.5, "1000 K": 24.8}, "isochoric_specific_heat_at_298_K_J_per_g_K": 0.369, "mean_on_site_force_constant_N_per_m": {"Mg": 43, "In": 118, "P": 107}, "rms_displacement_along_one_axis_at_298_K_Å": {"Mg": 0.125, "In": 0.106, "P": 0.104}, "rms_displacement_along_one_axis_at_0_K_Å": {"Mg": 0.067, "In": 0.042, "P": 0.054}, "rms_displacement_by_axis_at_298_K_Å": {"Mg": {"c": 0.116, "perpendicular to c": 0.13}, "In": {"c": 0.103, "perpendicular to c": 0.107}, "P": {"c": 0.111, "perpendicular to c": 0.101}}}, "structure": {"cell": {"a": 3.933, "c": 17.026}, "sites": [["Mg", "2a", 0, 0, 0], ["In", "4f", "1/3", "2/3", 0.1677], ["P", "4f", "1/3", "2/3", 0.5929]], "relaxed_in": "r²SCAN", "starting_structure": "a guess, made by putting other elements into another crystal's structure, and relaxing or resizing it with learned potentials"}, "ground_state": {"method": "r²SCAN", "program": "dft", "energy_above_hull_meV_per_atom": 58, "magnetic_order": "none"}, "notes_on_the_results": {"notes": ["The zone's boundary is listed only where a wave doubles the cell. The softest mode there has 73% of its kinetic energy on In and 19% on P, and moves the atoms mostly perpendicular to c.", "The spectrum has no gap wider than 6 cm⁻¹.", "It's calculated as a metal, without LO–TO splitting, so if the real crystal has a gap, the top of each band of modes may be too low."]}, "run_times": {"this_property": ["r²SCAN single point, 2 runs (10 atoms): 23 s (576 k-points) and 35 s (1,024 k-points) on 4 vCPUs (Intel Xeon).", "r²SCAN single point, 23 runs: from 21 s (10 atoms, 576 k-points) to 77 s (20 atoms, 512 k-points) on 16 vCPUs (AMD EPYC), summing to 17 min.", "phonopy, phonon spectrum and thermal properties from given force constants (10 atoms): 2 s on 4 vCPUs (Intel Xeon).", "phonopy, phonon density of states from given force constants (10 atoms): 3 s on 4 vCPUs (Intel Xeon).", "phonopy, phonon dispersion from given force constants (10 atoms): 2 s on 4 vCPUs (Intel Xeon).", "Together these used 4.5 vCPU-hours."]}}